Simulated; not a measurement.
{"film": "amorphous In–Ga oxide (In:Ga = 3:1)", "defect": "an oxygen vacancy", "series": "Oxygen vacancies in amorphous In–Ga oxide (In:Ga = 3:1), from site to site", "method": "Plane-wave PAW DFT in our DFT code, at the one k-point (¼, ¼, ¼) and at the film's own fixed lattice. r²SCAN found the structures, with the middle of a smooth cutoff at 330 eV in the searches and then at 540 eV. HSE06, DD-PBE0 and HISS are single points at those structures, at 510 eV. DD-PBE0 has 1/ε∞ = 0.255 of exact exchange, by the film's calculated ε∞, and HISS is a double range-separated hybrid. An even number of electrons was relaxed without spin, and then tested for a lower magnetic state in r²SCAN, but in the hybrids only at saddles with a narrow gap. \"HSE06, relaxed\" is no single point, but has each structure converged again in HSE06. At each charge DFT relaxed starting structures about the site, and for a full shell that stayed there a learned potential proposed more. The lowest form at the site was taken, which needn't be the lowest in the cell. Where hops were searched, it then settled, step by step, into any lower minimum that it reaches with its electrons kept, either over less than 0.2 eV or, if that minimum is no hop away, by a way no higher than its lowest hop. Values are for the settled form unless they say otherwise. A vacancy lies at that O site of the perfect film which is left over when all O are matched to those by the least movement, so it can move while trapped electrons stay on some of the same metals. An ionised one often settles at another site, and its main level then includes that move. Annealing, which wasn't done, would let an ionised one find lower sites and the glass close up further about it, and so raise its levels. A hop moves an O or H by over 1.5 Å to another site, or changes what an H is bonded to. It keeps any trapped electrons at every minimum and saddle on its way, and in r²SCAN has a barrier back of at least 0.15 eV. Its barrier is r²SCAN's highest saddle over the start, with no zero-point energy or correction for images. Where it has several, those within 0.1 eV of that one were tested too, and some lower ones, as where its prefactor is large. Its rate adds the waiting time over any of them that lengthens the wait by a quarter or more in some method. An untested one may still be the slowest. A rate is along that one way, and counts no time in any minimum but the start. A hop's end may fall further. A single hop may be undone, so these aren't the activation energies of diffusion. Climbing-image nudged elastic bands (NEBs) ran towards the likeliest neighbouring minima. A saddle was sought at each hump, and any that converged was relaxed down both sides, until saddles, or NEBs with no hump, joined the two ends, or a few rounds had run. The lowest hops found are given, with each sort of end in turn. Rates are from harmonic transition-state theory with quantum modes and no thermal expansion, times Skodje and Truhlar's tunnelling factor for a parabolic barrier. A prefactor is one saddle's rate divided by exp(−barrier/kT), so it includes the zero-point energy, which the barrier leaves out. Every method's rate has r²SCAN's prefactor, in which any other mode within 15 cm⁻¹ of zero counts as 15. The modes are the whole cell's, at the lower cutoff. Structures and charges are r²SCAN's. In, Ga and Zn count as bonded to O within 2.65, 2.35 and 2.5 Å, and to H within 2.45, 2.2 and 2.25. A bond to O is broken or made if it passes that by 0.15 Å on both sides. Coordinates are in Å from the O, the vacant site, the H or the middle of two H.", "film's_making": "The film is modelled by 8 cubic, periodic and stoichiometric cells of 180 atoms, with no surface and no hydrogen of their own. A learned potential cooled each from a melt, at 10 K/ps from 1,900 to 700 K, at no pressure. r²SCAN relaxed the cells to zero pressure, though a cube keeps a shear stress of about 1 GPa, and aged them: it put a vacancy (neutral, and +2) or a proton at each O, or a hydride beside each metal atom, relaxed, undid that and relaxed again, and kept any form that was over 0.04 eV lower with no O–O or metal–metal bond. A wider search can still find lower ones. A sputtered or ALD film isn't made so, and its structure may differ.", "known_errors": "At 34 sites r²SCAN's search was repeated with twice the effort and another seed. Of their 50 lowest barriers, 37 stayed within 0.05 eV. The rest moved by a median of 24%, and three several-fold, mostly as the defect began in another form. At the full cutoff and with opposite finite differences, 12 hops' r²SCAN prefactors moved by 0.08 of a decade (root mean square; 20%), but the harmonic approximation itself wasn't tested. Converged again in cells eight times as large, in r²SCAN at the lower cutoff, 61 barriers moved by 0.10 eV (root mean square; 12% of their mean), and most where the defect rearranges the film widely. Nine more had saddles whose filled level lay over r²SCAN's conduction edge or within 0.3 eV of it, and at least four of those ionised. Even with their electrons kept at the defect, the nine fell by 25% on average (17% in HSE06 at those structures), and two by over 75%. At the same structures, 31 r²SCAN barriers differed in VASP by 0.05 eV (root mean square; 6%). Against the RPA at the same structures, 36 barriers of defects with H were on average 12% lower in r²SCAN, and 7 to 8% in HSE06 and DD-PBE0, while HISS's scattered by 12%. For 24 of bare vacancies, the root mean square difference was 5% in HSE06 and DD-PBE0, 10% in r²SCAN and 14% in HISS. ", "lab_check": "We found no measured barrier or rate that is known to be this defect's, so these values are unchecked. Models of films' anneals and transistors' drift that were built on like calculations have missed their tests against measurements.", "cell": {"atoms": "In54 Ga18 O108", "side_Å": 13.26, "film's_density_g/cm³": 6.51}, "site": "cell 7, site 156 (In4), an O that was chosen at random, apart from its cell's others", "charges": [{"charge": "+2", "start": {"vacant_O_site_in_the_perfect_film": {"its_metals_(and_how_many_O_each_has)": "In at 2.08 Å (5 O), In at 2.21 Å (6 O), In at 2.23 Å (7 O), In at 2.40 Å (6 O)", "Bader_charge_e": -1.28, "electron's_potential_energy_over_the_mean_at_O_eV": 0.12}}, "search": "13 relaxations at neighbouring places, 20 NEBs and 17 saddles", "hops": [{"hop": "the vacancy moves", "saddles_on_the_way": 3, "at_the_highest": "a rearrangement on the way", "film's_change": {"furthest_move": "O by 2.29 Å", "move_over_0.5_Å": "8 O, 2 Ga and 7 In", "bonds_broken": "8 In–O and 3 Ga–O", "bonds_made": "7 In–O and 1 Ga–O"}, "saddle": {"its_unstable_mode_moves_most": "In", "moving_O's_metals": "Ga at 1.82 Å (4 O), Ga at 1.84 Å (4 O)", "atoms_within_3.5_Å_of_the_moving_O_xyz": "O 0.00 0.00 0.00; Ga 0.32 1.78 0.25; Ga -0.88 -0.84 -1.38; In -1.67 -1.30 1.66; O -1.44 -2.33 -0.23; O 1.71 -2.33 0.37; O -1.34 2.59 0.04; O 1.01 -0.28 2.82; O -2.34 0.02 -2.12; O -3.08 -0.06 0.76; Ga 1.41 -1.90 2.15; O 1.69 2.58 -0.88; O 1.07 2.44 1.81; O 0.12 0.75 -3.17; In 3.12 -1.04 -0.47; O -0.28 -1.93 -2.73; O 3.32 0.77 0.66", "imaginary_wavenumber_cm⁻¹": 51}, "end": {"metals_about_the_emptied_site": "In4"}, "end_over_the_start_eV": {"r²SCAN": -0.9, "HSE06": -0.93, "DD-PBE0": -0.94, "HISS": -1.02, "HSE06, relaxed": -0.94}, "barrier_eV": {"r²SCAN": 0.56, "HSE06": 0.67, "DD-PBE0": 0.68, "HISS": 0.88, "HSE06, relaxed": 0.66}, "barrier's_range_across_methods": {"eV": 0.32, "percent_of_their_mean": 46}, "zero-point_change_eV": -0.06, "other_saddles_that_slow_it": [{"over_r²SCAN's_highest_eV": {"r²SCAN": -0.19, "HSE06": -0.12, "DD-PBE0": -0.11, "HISS": -0.02}, "imaginary_wavenumber_cm⁻¹": 67, "zero-point_change_eV": -0.08, "prefactor_THz": {"100 °C": 300.0, "250 °C": 230.0, "400 °C": 210.0}}], "rates": {"100 °C": {"prefactor_THz": 280.0, "log10_of_the_rate_per_second": {"r²SCAN": 6.9, "HSE06": 5.3, "DD-PBE0": 5.2, "HISS": 2.4, "HSE06, relaxed": 5.5}, "range_in_decades": 4.5}, "250 °C": {"prefactor_THz": 230.0, "log10_of_the_rate_per_second": {"r²SCAN": 9.0, "HSE06": 7.8, "DD-PBE0": 7.8, "HISS": 5.7, "HSE06, relaxed": 7.9}, "range_in_decades": 3.3}, "400 °C": {"prefactor_THz": 220.0, "log10_of_the_rate_per_second": {"r²SCAN": 10.1, "HSE06": 9.2, "DD-PBE0": 9.2, "HISS": 7.5, "HSE06, relaxed": 9.3}, "range_in_decades": 2.6}}, "notes": ["Its rates count the other saddle given too, while the barrier and the prefactor beside them are those of r²SCAN's highest alone. A height over it is from single points at both saddles, as the search left them, with spin tested only at a narrow gap. Relaxed HSE06 takes HSE06's."]}, {"hop": "the vacancy moves", "saddles_on_the_way": 2, "film's_change": {"furthest_move": "O by 2.41 Å", "move_over_0.5_Å": "8 O, 1 Ga and 5 In", "bonds_broken": "8 In–O and 1 Ga–O", "bonds_made": "6 In–O and 1 Ga–O"}, "saddle": {"its_unstable_mode_moves_most": "O", "moving_O's_metals": "In at 2.01 Å (5 O), In at 2.01 Å (5 O), In at 2.33 Å (6 O), In at 2.55 Å (7 O)", "atoms_within_3.5_Å_of_the_moving_O_xyz": "O 0.00 0.00 0.00; In 0.59 -0.62 1.82; In -1.35 0.71 -1.32; In 1.97 0.81 -0.96; O 0.34 2.11 -1.33; O -0.65 -2.17 1.16; In 0.05 -2.41 -0.83; O 1.90 1.26 1.17; O -1.11 -1.18 -2.21; O 1.81 -1.17 -1.77; In 0.32 2.71 0.82; O -3.21 -0.05 -0.66; O 2.50 -1.53 1.82", "imaginary_wavenumber_cm⁻¹": 151}, "end": {"metals_about_the_emptied_site": "In4"}, "end_over_the_start_eV": {"r²SCAN": -1.09, "HSE06": -1.04, "DD-PBE0": -1.04, "HISS": -1.0, "HSE06, relaxed": -1.03}, "barrier_eV": {"r²SCAN": 0.77, "HSE06": 0.79, "DD-PBE0": 0.79, "HISS": 0.84, "HSE06, relaxed": 0.8}, "barrier's_range_across_methods": {"eV": 0.07, "percent_of_their_mean": 9}, "zero-point_change_eV": -0.02, "rates": {"100 °C": {"prefactor_THz": 6.2, "log10_of_the_rate_per_second": {"r²SCAN": 2.4, "HSE06": 2.2, "DD-PBE0": 2.1, "HISS": 1.5, "HSE06, relaxed": 1.9}, "range_in_decades": 1.0}, "250 °C": {"prefactor_THz": 6.2, "log10_of_the_rate_per_second": {"r²SCAN": 5.4, "HSE06": 5.2, "DD-PBE0": 5.2, "HISS": 4.7, "HSE06, relaxed": 5.1}, "range_in_decades": 0.7}, "400 °C": {"prefactor_THz": 6.2, "log10_of_the_rate_per_second": {"r²SCAN": 7.0, "HSE06": 6.9, "DD-PBE0": 6.9, "HISS": 6.5, "HSE06, relaxed": 6.8}, "range_in_decades": 0.5}}}, {"hop": "the vacancy moves", "saddles_on_the_way": 1, "film's_change": {"furthest_move": "O by 2.17 Å", "move_over_0.5_Å": "4 O and 2 In", "bonds_broken": "3 In–O", "bonds_made": "2 In–O"}, "saddle": {"its_unstable_mode_moves_most": "O", "moving_O's_metals": "In at 2.08 Å (5 O), In at 2.10 Å (5 O), In at 2.64 Å (6 O)", "atoms_within_3.5_Å_of_the_moving_O_xyz": "O 0.00 0.00 0.00; In 1.80 0.73 0.74; In -2.01 0.50 0.37; O 2.11 0.56 -1.35; In 1.34 -1.32 -1.85; In 0.18 1.72 -2.05; O -1.83 1.26 -1.66; O -0.44 -2.31 -1.88; O -2.73 -1.18 -0.61; O 1.06 1.61 2.40; O 0.25 0.07 -3.28; In -1.77 -0.78 -2.69; O -2.18 0.76 2.38; In 0.21 -2.52 2.32", "imaginary_wavenumber_cm⁻¹": 144}, "end": {"metals_about_the_emptied_site": "In4"}, "end_over_the_start_eV": {"r²SCAN": 0.24, "HSE06": 0.16, "DD-PBE0": 0.16, "HISS": 0.1, "HSE06, relaxed": 0.16}, "barrier_eV": {"r²SCAN": 0.95, "HSE06": 0.98, "DD-PBE0": 0.99, "HISS": 1.06, "HSE06, relaxed": 0.99}, "barrier's_range_across_methods": {"eV": 0.11, "percent_of_their_mean": 11}, "zero-point_change_eV": -0.02, "rates": {"100 °C": {"prefactor_THz": 18.0, "log10_of_the_rate_per_second": {"r²SCAN": 0.4, "HSE06": 0.0, "DD-PBE0": -0.1, "HISS": -1.1, "HSE06, relaxed": -0.1}, "range_in_decades": 1.5}, "250 °C": {"prefactor_THz": 17.0, "log10_of_the_rate_per_second": {"r²SCAN": 4.1, "HSE06": 3.8, "DD-PBE0": 3.7, "HISS": 3.0, "HSE06, relaxed": 3.7}, "range_in_decades": 1.1}, "400 °C": {"prefactor_THz": 17.0, "log10_of_the_rate_per_second": {"r²SCAN": 6.1, "HSE06": 5.9, "DD-PBE0": 5.8, "HISS": 5.3, "HSE06, relaxed": 5.8}, "range_in_decades": 0.8}}}]}, {"charge": "0", "start": {"vacant_O_site_in_the_perfect_film": {"its_metals_(and_how_many_O_each_has)": "In at 2.08 Å (5 O), In at 2.21 Å (6 O), In at 2.23 Å (7 O), In at 2.40 Å (6 O)", "Bader_charge_e": -1.28, "electron's_potential_energy_over_the_mean_at_O_eV": 0.12}, "trapped_electrons": {"of_the_highest_filled_level": "In with 4 O has 20% (and gains 0.60 e), In with 5 O has 7% (and gains 0.21 e), In with 5 O has 5% (and gains 0.16 e)", "closest_of_those_metals": "In–In at 3.07 Å, against 3.26 in the perfect film"}}, "search": "14 relaxations at neighbouring places, 13 NEBs and 14 saddles", "ionising": "It can give electrons to the conduction band. In r²SCAN the lowest such way found has its top 0.10 eV over the start. That is only an upper bound, and has no rate, since the band lies well over its true edge at this k-point. That way is lower than any hop that was found at this charge, so in r²SCAN it would probably ionise first.", "hops": [{"hop": "the vacancy moves", "saddles_on_the_way": 1, "film's_change": {"furthest_move": "O by 2.42 Å", "move_over_0.5_Å": "1 O", "bonds_broken": "3 In–O", "bonds_made": "2 In–O"}, "saddle": {"its_unstable_mode_moves_most": "O", "moving_O's_metals": "In at 2.12 Å (5 O), In at 2.22 Å (5 O), In at 2.39 Å (5 O), In at 2.51 Å (4 O)", "atoms_within_3.5_Å_of_the_moving_O_xyz": "O 0.00 0.00 0.00; In 1.88 0.47 0.84; In -2.15 0.34 0.46; In 0.02 1.50 -1.86; In 0.10 -2.24 1.14; O -1.99 0.95 -1.62; In 1.43 -1.63 -1.80; O 2.56 0.10 -1.22; O 0.32 -0.19 -3.01; O 1.09 1.30 2.55; O -0.40 -2.60 -1.63; O -2.72 -1.45 -0.41; In -1.71 -1.08 -2.59; O -2.22 0.56 2.47; O -0.49 -1.62 3.05"}, "end": {"trapped_electrons": {"of_the_highest_filled_level": "In with 3 O has 24% (and gains 0.75 e), In with 5 O has 10% (and gains 0.29 e)", "closest_of_those_metals": "In–In at 2.92 Å, against 3.50 in the perfect film"}, "metals_about_the_emptied_site": "In4"}, "end_over_the_start_eV": {"r²SCAN": -0.38, "HSE06": -0.34, "DD-PBE0": -0.37, "HISS": -0.4, "HSE06, relaxed": -0.33}, "barrier_eV": {"r²SCAN": 0.58, "HSE06": 0.86, "DD-PBE0": 0.92, "HISS": 1.33, "HSE06, relaxed": 0.86}, "barrier's_range_across_methods": {"eV": 0.75, "percent_of_their_mean": 83}, "notes": ["At the saddle, in r²SCAN, HSE06, HISS and relaxed HSE06, the highest filled level lies over the conduction edge or within 0.3 eV of it, so in a larger cell the band may take its electrons.", "It has no rates, as the start or the saddle has another imaginary mode, or the saddle none."]}], "notes": ["At the start, in r²SCAN, the highest filled level lies over the conduction edge or within 0.3 eV of it, so in a larger cell the band may take its electrons."]}], "note_on_the_runs": "A run of rough relaxations has up to four, with the time of all and the steps of the longest.", "run_times": ["rough r²SCAN relaxations of a search, in our DFT code, 8 runs (179 atoms): 82 to 349 s each on 8 vCPUs (AMD EPYC).", "rough r²SCAN bands, with their saddles and descents, in our DFT code, 33 runs (179 atoms): 83 to 1,370 s each on 8 vCPUs (AMD EPYC, Intel Xeon).", "r²SCAN saddle search and single point, in our DFT code, 5 runs (179 atoms): 276 to 503 s each on 8 vCPUs (AMD EPYC, Intel Xeon).", "single points in HSE06, DD-PBE0, HISS, with the search for lower states, in our DFT code, 8 runs (179 atoms): 43 to 119 s each on one H100.", "HSE06 saddle search and single point, in our DFT code, 4 runs (179 atoms): 32 to 39 s each on one H100.", "r²SCAN relaxation and single point, in our DFT code, 4 runs (179 atoms): 199 to 233 s each on 8 vCPUs (AMD EPYC).", "HSE06 relaxation and single point, in our DFT code, 4 runs (179 atoms): 23 to 26 s each on one H100.", "the whole cell's rough r²SCAN force constants, by finite differences, in our DFT code, 8 runs (179 atoms): 194 to 230 s each on one H100.", "single points in r²SCAN, HSE06, DD-PBE0, HISS, with the search for lower states, in our DFT code, 3 runs (179 atoms): 42 to 52 s each on one H100."]}